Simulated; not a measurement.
{"property": "ideal tensile strength", "host": "AlAs", "host_structure": "zinc-blende", "load": "tension along [1 1 1]", "hydrostatic_pressure_GPa": 8, "series": ["The ideal strength of zinc-blende AlAs in tension along [1 1 1], by pressure"], "definition": "The crystal is stretched along [1 1 1], which is z, with its atoms and the other five stresses relaxed. The x axis is along [1 -1 0]. The pressure, which is negative in tension, is applied first and kept. Strains are from that state, and stresses are beyond it. The ideal strength is the first peak of the true stress against the engineering strain, along a path that keeps the cell's periodicity and the symmetry that the load leaves. It is an upper bound for a crystal with no defects, and real ones usually fail far below it.", "method": "r²SCAN, PBEsol and RPBE each relaxed the crystal and followed its own path, in VASP 6.6.1 (a patched build), in a cell of 2 atoms with 5,832 k-points and Gaussian smearing of 0.1 eV. All values are from plane waves to 600 eV and the PAW datasets Al and As_d. Stresses were corrected for the basis's Pulay stress. An optimiser of ours relaxed whatever the load's symmetry leaves free, until what was left should change the stress by about 1% or 0.02 GPa, though a point, even the peak, can be some 6% high where the crystal is about to give way. The highest point was then nudged, within that symmetry, and relaxed again more tightly. A fall of under 2% or 0.03 GPa isn't counted as a peak. The peak is the highest calculated point, so its strain can be off by half a step, and its stress can be about 2% low. HSE06 is a single point at r²SCAN's peak, on 125 k-points. Its stress is the slope of its energy along that path, with r²SCAN's change to the finer mesh added, so it only estimates its own peak. The runs had no spin, and at the highest stress a start from parallel moments found no lower state. r²SCAN's path was tested near its highest stress, and further back if it was unstable there. The test took the phonons by finite displacements (Phonopy), at the 16 wavevectors of a supercell of 32 atoms with 54 k-points, and long waves in every direction from the elastic constants under that stress. It misses instabilities at other wavevectors, and any that has healed by that strain. Wavevectors are in the conventional cell's reciprocal vectors. Gaps are those on the k-mesh. There is no spin–orbit coupling, zero-point motion or temperature.", "known_errors": "Values of this sort haven't been checked against measurements. In a sample of cases, a finer k-mesh with less smearing moved most peaks by under 1%, but several metals' by up to 7%. Where a curve pauses, the mesh can also decide whether that pause counts as the first peak, and so change the value severalfold. Single points in a second code, our DFT code, on the same structures gave most peak stresses within 2%, and all over 1 GPa within 6%. Where PBEsol's peak was estimated in the same way as HSE06's, as a test, it missed that functional's own by 1% at the median, but by over 10% in a few cases.", "peak_stress_GPa": {"r2SCAN": 24.7, "PBEsol": 23.8, "RPBE": 21.5, "HSE06": 24.8}, "agreement": "The methods span 3.3 GPa, or 14% of their mean size.", "strain_at_the_peak_percent": {"r2SCAN": 22.5, "PBEsol": 25.0, "RPBE": 22.5}, "how_the_path_ends": {"r2SCAN, PBEsol and RPBE": "The stress passes through a smooth peak."}, "earlier_instability": "In r²SCAN no tested phonon or long wave is clearly unstable at a strain of 20.0%, where the stress is 99% of its highest.", "unstrained_crystal": {"space_group": "F-43m (216)", "conventional_cell_to_which_the_indices_refer": {"r2SCAN": {"a_ang": 5.512}, "PBEsol": {"a_ang": 5.505}, "RPBE": {"a_ang": 5.577}}, "structure_r2SCAN": {"cell_ang": [[-1.949, -1.125, 3.182], [1.949, -1.125, 3.182], [0.0, 2.25, 3.182]], "atoms_ang": ["Al 0.000 0.000 0.000", "As 0.000 0.000 2.387"]}}, "path_r2SCAN": {"columns": ["strain_percent", "stress_GPa", "enthalpy_meV_per_atom", "volume_change_percent", "strain_along_x_percent", "strain_along_y_percent", "the_Al–As_bond_that_stretches_most_ang", "gap_eV"], "rows": ["0.0 | 0.02 | 0.0 | 0.0 | 0.0 | 0.0 | 2.387 | 1.66", "1.0 | 1.57 | 1.0 | 0.5 | -0.3 | -0.3 | 2.397 | 1.62", "2.5 | 3.93 | 6.4 | 1.2 | -0.6 | -0.6 | 2.413 | 1.54", "5.0 | 7.81 | 25.2 | 2.4 | -1.2 | -1.2 | 2.444 | 1.38", "7.5 | 11.6 | 56.1 | 3.8 | -1.7 | -1.7 | 2.479 | 1.2", "10.0 | 15.2 | 98.3 | 5.3 | -2.2 | -2.2 | 2.522 | 1.02", "12.5 | 18.4 | 150.8 | 6.9 | -2.5 | -2.5 | 2.57 | 0.86", "15.0 | 21.1 | 212.1 | 8.5 | -2.9 | -2.9 | 2.626 | 0.65", "17.5 | 23.1 | 280.3 | 10.4 | -3.1 | -3.1 | 2.692 | 0.27", "20.0 | 24.5 | 353.3 | 12.3 | -3.3 | -3.3 | 2.758 | 0.0", "22.5 | 24.7 | 428.4 | 14.5 | -3.3 | -3.3 | 2.851 | 0.0", "25.0 | 24.2 | 503.2 | 16.9 | -3.3 | -3.3 | 2.949 | 0.0"]}, "tests_of_stability_r2SCAN": {"columns": ["strain_percent", "lowest_phonon", "stiffness_of_the_softest_long_wave_GPa"], "rows": ["20.0 | 2.38 THz at q = (0, 0.5, -0.5) | 12.7"]}, "path_PBEsol_strain_percent_and_stress_GPa": "0.0 0.01; 1.0 1.39; 2.5 3.48; 5.0 7.0; 7.5 10.5; 10.0 13.9; 12.5 17.0; 15.0 19.7; 17.5 21.8; 20.0 23.3; 22.5 23.7; 25.0 23.8; 27.5 23.3; 30.0 22.6", "path_RPBE_strain_percent_and_stress_GPa": "0.0 0.0; 1.0 1.38; 2.5 3.45; 5.0 6.89; 7.5 10.2; 10.0 13.4; 12.5 16.1; 15.0 18.5; 17.5 20.2; 20.0 21.3; 22.5 21.5; 25.0 21.2; 27.5 20.1", "at_the_highest_stress_r2SCAN": {"space_group": "R3m (160)", "stresses_xx_yy_zz_yz_xz_xy_GPa_tension_positive": [-0.02, -0.02, 24.7, 0.0, 0.0, 0.0], "bonds_in_the_cell_with_their_lengths_unstrained_and_here_ang": ["1 Al–As: 2.39 to 2.85", "3 Al–As: 2.39 to 2.41"], "structure": {"cell_ang": [[-1.884, -1.088, 3.898], [1.884, -1.088, 3.898], [0.0, 2.176, 3.898]], "atoms_ang": ["Al 0.000 0.000 0.036", "As 0.000 0.000 2.888"]}}, "gaps_there_on_HSE06's_mesh_eV": {"HSE06": 0.0, "r2SCAN": 0.0}, "run_times": ["r²SCAN relaxation of the crystal, in VASP, 2 runs (2 atoms): 149 to 198 s each on 16 vCPUs (AMD EPYC).", "r²SCAN relaxations along the path, in VASP (2 atoms): 1,332 s on 16 vCPUs (AMD EPYC).", "r²SCAN single point at the peak, and a trial of moments, in VASP (2 atoms): 224 s on 16 vCPUs (AMD EPYC).", "HSE06 single point at the peak, in VASP (2 atoms): 215 s on 32 vCPUs (AMD EPYC).", "r²SCAN single point at the peak, in VASP (2 atoms): 16 s on 16 vCPUs (AMD EPYC).", "r²SCAN phonons and stiffness of the unstrained crystal, in VASP (32 atoms): 2,181 s on 32 vCPUs (AMD EPYC).", "r²SCAN phonons and stiffness of the strained crystal, in VASP (32 atoms): 3,991 s on 32 vCPUs (AMD EPYC).", "PBEsol relaxation of the crystal, in VASP (2 atoms): 32 s on 16 vCPUs (AMD EPYC).", "PBEsol relaxations along the path, in VASP (2 atoms): 382 s on 16 vCPUs (AMD EPYC).", "RPBE relaxation of the crystal, in VASP (2 atoms): 34 s on 16 vCPUs (AMD EPYC).", "RPBE relaxations along the path, in VASP (2 atoms): 416 s on 16 vCPUs (Intel Xeon)."]}